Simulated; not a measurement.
{"formula": "La2Rh3Au4", "space_group": "Fmmm", "property": "plasma frequency and Fermi velocity", "method": {"name": "r²SCAN", "program": "The DFT code and BoltzTraP2 26.3.1", "known_error": "In our tests on 28 metals, its plasma frequencies missed the measured ones by 13% in the median and were mostly too high, most of all in the magnets Fe and FeSn, at 1.7 and 2.6 times the measured."}, "notes": ["BoltzTraP2 interpolated the bands from 520 irreducible k-points. The sums over the Fermi surface are at 300 K, without spin–orbit coupling. The plasma frequency is Drude's, unscreened. All electrons are taken to have one mean free path λ, which isn't calculated. Correlations that make electrons heavier are left out.", "These are the figures of the magnetic order that is given, and can change much with that order.", "The remaining notes are on the crystal's structure and ground state.", "The magnetic orders were compared without spin–orbit coupling, which is strong on Rh, and can change which is lowest.", "r²SCAN can give a metal moments that are too large, or that the real one lacks, and can choose the wrong order."], "caution": "The crystal's structure or ground state is in some doubt; see the notes after the results.", "values": {"plasma_frequency_eV": 3.04, "rms_fermi_velocity_1e5_m_per_s": 3.52, "resistivity_times_mean_free_path_1e-16_ohm_m2": 21.8, "lowest_plasma_frequency_eV": 2.8, "highest_plasma_frequency_eV": 3.22, "resistivity_times_mean_free_path_along_best_axis_1e-16_ohm_m2": 20.5, "resistivity_times_mean_free_path_along_worst_axis_1e-16_ohm_m2": 23.1, "spin_polarisation_of_current_percent": 21}, "structure": {"cell": {"a": 5.435, "b": 9.311, "c": 13.928}, "sites": [["La", "8i", 0, 0, 0.3745], ["Rh", "4a", 0, 0, 0], ["Rh", "8e", 0.25, 0.25, 0], ["Au", "16m", 0, 0.1625, 0.1686]], "relaxed_in": "r²SCAN", "starting_structure": "a guess, made by putting other elements into another crystal's structure, and relaxing or resizing it with learned potentials"}, "ground_state": {"method": "r²SCAN", "program": "dft", "energy_above_hull_meV_per_atom": 0, "magnetic_order": "ferromagnetic", "kind_of_order_is_decided_in_this_method": false}, "notes_on_the_results": {"notes": ["The plasma frequency is 3.22 eV along c, 3.08 along b and 2.80 along a, with a root mean square of 3.04.", "The resistivity times λ is 20.5 × 10⁻¹⁶ Ω m² along b, 22.0 along c and 23.1 along a, with a harmonic mean of 21.8.", "The mean plasma frequency is 2.36 eV for the majority spin and 1.91 eV for the minority spin, which add in squares. In these sums the two spins have 0.19 and 0.37 states per eV and atom, with root-mean-square velocities of 4.71 and 2.72 × 10⁵ m/s. With one relaxation time, the current's spin polarisation is 21%, in favour of the majority spin.", "The remaining notes are on the crystal's structure and ground state.", "The magnetic order is undecided, since the lowest states are too close to rank with confidence."]}, "run_times": {"this_property": ["r²SCAN single point with band energies, 5 runs (9 atoms, 600 k-points, spin-polarised): from 29 s (bands at 88 k-points) to 61 s (bands at 320 k-points) on 16 vCPUs (AMD EPYC), summing to 3.5 min.", "BoltzTraP2, band interpolation and Boltzmann transport, 3 runs (9 atoms, 12 bands): from 8 s (88 irreducible k-points) to 11 s (520 irreducible k-points) on 4 vCPUs (AMD EPYC), summing to 30 s.", "Together these used 57 vCPU-minutes."]}}